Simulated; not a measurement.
{"subject": "Diffusion of As in place of Si, with one Si vacancy, along the Σ5 (310)[001] symmetric tilt boundary of NiSi2 (fluorite)", "series": ["Vacancies, alone or with a guest, diffusing along the Σ5 (310)[001] symmetric tilt boundary of NiSi2 (fluorite), in which the moving element changes", "Diffusion of As in place of Si, with one Si vacancy, along grain boundaries of NiSi2 (fluorite), in which the boundary changes"], "method": "Plane-wave PAW r²SCAN, at a cutoff of 480 eV, with no spin–orbit coupling, zero-point energy, tunnelling or entropy. The periodic cell has 168 sites and one defect, 10.1 Å from its images. Its size is fixed, as are the atoms at its second boundary, 12.3 Å away. The perfect crystal's cell has 96 sites, and meshes that are about as dense. A learned potential proposed the defect's forms and the hops between them, some of several atoms at once, within about 4.5 Å of the boundary. An optimiser of ours then relaxed on r²SCAN's forces the forms that might be lowest, and the forms and saddles of the lowest routes, aiming at 0.03 eV/Å, on 4 k-points and with a Gaussian smearing of 0.25 eV. Those runs had no spin. It passed by those of the host's hops that the potential, corrected by the case's DFT results, put about 0.3 eV or more under their route's top. Hops in which atoms pass from site to site in a ring round the cell, or that take an antisite about half its width from the rest of the defect, were left out. Each relaxed hop was traced from end to end, in steps that move no atom by more than about 1 Å, so a short one may have no points but its ends and its top. No frequencies were calculated. Each energy is a single point on 28 k-points, with a search for lower electronic states, extrapolated from a smearing of 0.15 eV. There the program solves a few k-points and interpolates to the rest, and the search's trials take a coarser mesh. The other methods are such single points on r²SCAN's deciding structures, on 28 k-points, scaled to their own volume of NiSi2: PBEsol (360 eV, lengths × 1.0007) and RPBE (360 eV, lengths × 1.0174). Lengths, charges and moments are r²SCAN's. A route is a chain of hops that carries As on without end, at least partly along the named direction, and its migration barrier is its highest point over that defect's lowest form. A guest and its vacancy or extra atom travel together, within about half the cell's width, so routes on which they part are left out. Of the host's atoms only Si was sent from site to site, so forms and routes with antisites weren't sought, though any that turned up count. They could raise or lower the barrier. Each migration barrier counts from the lowest state in its own cell, so where the boundary binds the mover it can have a higher one than the crystal and still carry more.", "known_errors": "In random cases without a gap, a second search, twice as hard and on another potential, changed the easiest direction's value by 0.03 eV on average (2% of the mean value), and by over 0.1 eV in 4 of 32, and the other direction's by 0.02 eV on average (1% of the mean value), and by over 0.1 eV in 3 of 32. In tests, mostly of metals' grain boundaries, a new search in a cell of about twice the area changed the easiest direction's value by 0.15 eV on average (8% of the mean value), and by over 0.1 eV in 7 of 12, and the other direction's by 0.13 eV on average (6% of the mean value), and by over 0.1 eV in 3 of 11. One ordered boundary or interface at 0 K isn't a real one, which is more disordered and has many routes. ", "lab_check": "Too few measurements could be compared to pass or fail our migration barriers in conducting compounds. The mean error of r²SCAN was 1.56 eV for 3 loosely measured activation energies of guests in films of TiN (205% of their size, with all of ours too high). Such measurements disagree widely, and a film may have open gaps between its grains.", "clean_boundary": {"method": "r²SCAN", "crystal": "fluorite", "sigma": 5, "disorientation_deg": 36.87, "energy_J_m2": 0.841, "excess_volume_A": 0.36, "roomiest_hole_radius_A": 2.58, "roomiest_hole_radius_in_the_bulk_A": 2.33, "repeat_in_coincidence_cells": 1, "found_by": "A search of 4,698 trials on interatomic potentials, ranked by the learned PET-MAD, varied the grains' slide, the boundary's number of atoms and its repeat, at the crystal's composition. r²SCAN relaxed the lowest candidates, and this is the lowest of those that ended soundly, or the simplest that ties with it."}, "doubts": ["At the boundary a lone Si vacancy's lowest form has antisites in r²SCAN. Those weren't sought systematically beside the guest, so the pair may be only metastable, and its values don't compare with that vacancy's."], "in_the_perfect_crystal": [{"defect": "As in place of Si, with one Si vacancy", "searched": {"PET-MAD": {"starts": 97, "forms": 5, "paths": 5}, "r²SCAN": {"forms": 2, "paths": 2}}, "forms": [{"form": "A", "As": {"neighbours_A": {"Ni": [2.37, 2.37, 2.45, 2.45], "Si": [2.75, 2.75, 2.75, 2.75, 2.91]}, "next_atom_beyond_those_A": 3.64, "Voronoi_volume_A3": 16.6, "from_the_nearest_Si_site_A": 0.17, "Bader_charge_e": -0.14}, "emptiest_Si_site_before_it_was_emptied": {"neighbours_A": {"Ni": [2.33, 2.33, 2.33, 2.33], "Si": [2.69, 2.69, 2.69, 2.69, 2.69, 2.69]}, "next_atom_beyond_those_A": 3.81, "Voronoi_volume_A3": 14.0}, "nearest_atom_to_that_site_now_A": 2.41, "As_to_that_A": 2.52, "over_the_lowest_form_eV": {"r²SCAN": 0.0}}, {"form": "B", "As": {"neighbours_A": {"Ni": [2.36, 2.41, 2.41, 2.42], "Si": [2.75, 2.75, 2.75, 2.76, 2.76, 2.76]}, "next_atom_beyond_those_A": 3.8, "Voronoi_volume_A3": 15.1, "from_the_nearest_Si_site_A": 0.01, "Bader_charge_e": -0.14}, "emptiest_Si_site_before_it_was_emptied": {"neighbours_A": {"Ni": [2.33, 2.33, 2.33, 2.33], "Si": [2.69, 2.69, 2.69, 2.69, 2.69, 2.69]}, "next_atom_beyond_those_A": 3.81, "Voronoi_volume_A3": 14.0}, "nearest_atom_to_that_site_now_A": 2.41, "As_to_that_A": 3.8, "over_the_lowest_form_eV": {"r²SCAN": 0.36}}], "main_hops": [{"hop": 1, "between_forms": ["A", "A"], "atoms_that_move_A": [["As", 2.36]], "As_at_the_top": {"neighbours_A": {"Ni": [2.25, 2.26]}, "next_atom_beyond_those_A": 2.64, "Voronoi_volume_A3": 17.2, "Bader_charge_e": -0.19}, "top_over_its_two_ends_eV": {"r²SCAN": [1.28, 1.28]}, "top_over_the_lowest_form_eV": {"r²SCAN": 1.28}}, {"hop": 2, "between_forms": ["A", "B"], "atoms_that_move_A": [["Si", 2.51]], "Si_at_the_top": {"neighbours_A": {"Ni": [2.13, 2.14]}, "next_atom_beyond_those_A": 2.77, "Voronoi_volume_A3": 17.5, "Bader_charge_e": 0.65}, "top_over_its_two_ends_eV": {"r²SCAN": [1.48, 1.12]}, "top_over_the_lowest_form_eV": {"r²SCAN": 1.48}}], "lowest_route_in_any_direction": {"hops_in_a_repeat": 6, "repeat_A": 3.8, "highest_hop": 2, "migration_barrier_eV": {"r²SCAN": 1.48, "PBEsol": 1.34, "RPBE": 1.29}}}], "at_the_boundary": [{"defect": "As in place of Si, with one Si vacancy", "searched": {"PET-MAD": {"starts": 649, "forms": 416, "paths": 731}, "r²SCAN": {"forms": 59, "paths": 36, "further_tops_looked_at": 61}}, "forms": [{"form": "A", "As": {"height_A": 0.24, "neighbours_A": {"Ni": [2.29], "Si": [2.35, 2.35, 2.38]}, "next_atom_beyond_those_A": 3.16, "Voronoi_volume_A3": 19.0, "from_the_nearest_Si_site_A": 0.16, "Bader_charge_e": -0.89}, "emptiest_Si_site_before_it_was_emptied": {"height_A": 1.82, "neighbours_A": {"Ni": [2.25, 2.34, 2.35], "Si": [2.48, 2.61, 2.64, 2.67, 2.74, 2.78]}, "next_atom_beyond_those_A": 3.3, "Voronoi_volume_A3": 14.9}, "nearest_atom_to_that_site_now_A": 2.36, "As_to_that_A": 2.36, "host_atoms_well_off_their_sites": 1, "over_the_lowest_form_eV": {"r²SCAN": 0.0}}, {"form": "B", "As": {"height_A": 0.25, "neighbours_A": {"Ni": [2.3], "Si": [2.36, 2.36, 2.37]}, "next_atom_beyond_those_A": 3.14, "Voronoi_volume_A3": 19.0, "from_the_nearest_Si_site_A": 0.17, "Bader_charge_e": -0.88}, "emptiest_Si_site_before_it_was_emptied": {"height_A": 1.82, "neighbours_A": {"Ni": [2.25, 2.34, 2.35], "Si": [2.48, 2.61, 2.64, 2.67, 2.74, 2.78]}, "next_atom_beyond_those_A": 3.3, "Voronoi_volume_A3": 14.9}, "nearest_atom_to_that_site_now_A": 2.36, "As_to_that_A": 2.36, "over_the_lowest_form_eV": {"r²SCAN": 0.05}}, {"form": "C", "As": {"height_A": 0.82, "neighbours_A": {"Ni": [2.34, 2.43, 2.46, 2.51], "Si": [2.43]}, "next_atom_beyond_those_A": 2.87, "Voronoi_volume_A3": 17.5, "from_the_nearest_Si_site_A": 0.23, "Bader_charge_e": -0.32}, "emptiest_Si_site_before_it_was_emptied": {"height_A": 0.97, "neighbours_A": {"Ni": [2.32, 2.33, 2.34], "Si": [2.41, 2.52, 2.63, 2.64, 2.76, 2.89]}, "next_atom_beyond_those_A": 3.64, "Voronoi_volume_A3": 14.8}, "nearest_atom_to_that_site_now_A": 2.3, "As_to_that_A": 2.3, "over_the_lowest_form_eV": {"r²SCAN": 0.44}}, {"form": "D", "As": {"height_A": 0.91, "neighbours_A": {"Ni": [2.32, 2.41, 2.53], "Si": [2.39, 2.6, 2.62, 2.91, 3.04]}, "next_atom_beyond_those_A": 3.48, "Voronoi_volume_A3": 17.8, "from_the_nearest_Si_site_A": 0.29, "Bader_charge_e": -0.45}, "emptiest_Si_site_before_it_was_emptied": {"height_A": 1.82, "neighbours_A": {"Ni": [2.25, 2.34, 2.35], "Si": [2.48, 2.61, 2.64, 2.67, 2.74, 2.78]}, "next_atom_beyond_those_A": 3.3, "Voronoi_volume_A3": 14.9}, "nearest_atom_to_that_site_now_A": 2.4, "As_to_that_A": 2.41, "host_atoms_well_off_their_sites": 1, "over_the_lowest_form_eV": {"r²SCAN": 0.45}}, {"form": "E", "As": {"height_A": 0.85, "neighbours_A": {"Ni": [2.33, 2.38, 2.49], "Si": [2.46]}, "next_atom_beyond_those_A": 2.76, "Voronoi_volume_A3": 18.1, "from_the_nearest_Si_site_A": 0.28, "Bader_charge_e": -0.27}, "emptiest_Si_site_before_it_was_emptied": {"height_A": 0.88, "neighbours_A": {"Ni": [2.35, 2.38, 2.38, 2.45], "Si": [2.37, 2.52, 2.75, 2.89, 3.02]}, "next_atom_beyond_those_A": 3.46, "Voronoi_volume_A3": 14.8}, "nearest_atom_to_that_site_now_A": 1.82, "As_to_that_A": 2.26, "host_atoms_well_off_their_sites": 2, "over_the_lowest_form_eV": {"r²SCAN": 0.67}}, {"form": "F", "As": {"height_A": 0.29, "neighbours_A": {"Ni": [2.3, 2.42, 2.46, 2.56], "Si": [2.42, 2.78, 2.78]}, "next_atom_beyond_those_A": 3.05, "Voronoi_volume_A3": 16.5, "from_the_nearest_Si_site_A": 0.48, "Bader_charge_e": -0.29}, "emptiest_Si_site_before_it_was_emptied": {"height_A": 0.97, "neighbours_A": {"Ni": [2.32, 2.33, 2.34], "Si": [2.41, 2.52, 2.63, 2.64, 2.76, 2.89]}, "next_atom_beyond_those_A": 3.64, "Voronoi_volume_A3": 14.8}, "nearest_atom_to_that_site_now_A": 2.25, "As_to_that_A": 2.25, "over_the_lowest_form_eV": {"r²SCAN": 0.79}}, {"form": "G", "As": {"height_A": 0.78, "neighbours_A": {"Ni": [2.31, 2.35, 2.49], "Si": [2.48, 2.58, 2.88, 2.91, 2.93]}, "next_atom_beyond_those_A": 3.34, "Voronoi_volume_A3": 17.3, "from_the_nearest_Si_site_A": 0.28, "Bader_charge_e": -0.27}, "emptiest_Si_site_before_it_was_emptied": {"height_A": 0.2, "neighbours_A": {"Ni": [2.25, 2.37, 2.49, 2.56, 2.9], "Si": [2.37, 2.52, 2.63, 2.65]}, "next_atom_beyond_those_A": 3.51, "Voronoi_volume_A3": 14.0}, "nearest_atom_to_that_site_now_A": 2.16, "As_to_that_A": 2.38, "over_the_lowest_form_eV": {"r²SCAN": 0.81}}, {"form": "H", "As": {"height_A": 0.86, "neighbours_A": {"Ni": [2.35, 2.35, 2.42], "Si": [2.44, 2.56, 2.72, 2.8, 2.91, 2.98]}, "next_atom_beyond_those_A": 3.56, "Voronoi_volume_A3": 16.1, "from_the_nearest_Si_site_A": 0.12, "Bader_charge_e": -0.35}, "emptiest_Si_site_before_it_was_emptied": {"height_A": 1.84, "neighbours_A": {"Ni": [2.33, 2.33, 2.34], "Si": [2.38, 2.61, 2.62, 2.69, 2.78]}, "next_atom_beyond_those_A": 3.02, "Voronoi_volume_A3": 15.1}, "nearest_atom_to_that_site_now_A": 2.3, "As_to_that_A": 3.7, "over_the_lowest_form_eV": {"r²SCAN": 0.96}}, {"form": "I", "As": {"height_A": 1.0, "neighbours_A": {"Ni": [2.43, 2.44, 2.47, 2.63], "Si": [2.63, 2.7, 2.72, 2.88, 2.88, 2.96]}, "next_atom_beyond_those_A": 3.2, "Voronoi_volume_A3": 16.6, "from_the_nearest_Si_site_A": 0.19, "Bader_charge_e": -0.18}, "emptiest_Si_site_before_it_was_emptied": {"height_A": 2.48, "neighbours_A": {"Ni": [2.33, 2.41, 2.42, 2.43, 2.46], "Si": [2.62, 2.67, 2.73, 2.78, 2.83]}, "next_atom_beyond_those_A": 3.51, "Voronoi_volume_A3": 14.2}, "nearest_atom_to_that_site_now_A": 2.41, "As_to_that_A": 4.52, "host_atoms_well_off_their_sites": 1, "over_the_lowest_form_eV": {"r²SCAN": 1.54}}, {"form": "J", "As": {"height_A": 1.08, "neighbours_A": {"Ni": [2.39, 2.42, 2.45, 2.45], "Si": [2.57, 2.73, 2.79, 2.9, 2.93, 2.97]}, "next_atom_beyond_those_A": 3.26, "Voronoi_volume_A3": 16.2, "from_the_nearest_Si_site_A": 0.12, "Bader_charge_e": -0.17}, "emptiest_Si_site_before_it_was_emptied": {"height_A": 2.48, "neighbours_A": {"Ni": [2.33, 2.41, 2.42, 2.43, 2.46], "Si": [2.62, 2.67, 2.73, 2.78, 2.83]}, "next_atom_beyond_those_A": 3.51, "Voronoi_volume_A3": 14.2}, "nearest_atom_to_that_site_now_A": 1.78, "As_to_that_A": 4.64, "host_atoms_well_off_their_sites": 2, "over_the_lowest_form_eV": {"r²SCAN": 1.96}}], "main_hops": [{"hop": 1, "between_forms": ["G", "F"], "atoms_that_move_A": [["As", 2.0]], "As_at_the_top": {"height_A": 0.33, "neighbours_A": {"Ni": [2.24, 2.26], "Si": [2.47, 2.71]}, "next_atom_beyond_those_A": 2.97, "Voronoi_volume_A3": 17.6, "Bader_charge_e": -0.25}, "top_over_its_two_ends_eV": {"r²SCAN": [0.6, 0.61]}, "top_over_the_lowest_form_eV": {"r²SCAN": 1.4}}, {"hop": 2, "between_forms": ["E", "C"], "atoms_that_move_A": [["As", 2.04], ["Ni", 1.15], ["Si", 0.87]], "As_at_the_top": {"height_A": 0.95, "neighbours_A": {"Ni": [2.23, 2.37, 2.39]}, "next_atom_beyond_those_A": 2.85, "Voronoi_volume_A3": 17.2, "Bader_charge_e": -0.16}, "top_over_its_two_ends_eV": {"r²SCAN": [0.77, 1.01]}, "top_over_the_lowest_form_eV": {"r²SCAN": 1.45}}, {"hop": 3, "between_forms": ["one that isn't listed", "one that isn't listed"], "atoms_that_move_A": [["Si", 2.77], ["As", 0.96]], "As_at_the_top": {"height_A": 0.27, "neighbours_A": {"Ni": [2.28], "Si": [2.28, 2.33, 2.39]}, "next_atom_beyond_those_A": 3.08, "Voronoi_volume_A3": 18.3, "Bader_charge_e": -0.96}, "top_over_the_lowest_form_eV": {"r²SCAN": 1.61}}, {"hop": 4, "between_forms": ["one that isn't listed", "one that isn't listed"], "atoms_that_move_A": [["Si", 2.46], ["Ni", 0.97]], "Si_at_the_top": {"height_A": 1.99, "neighbours_A": {"Ni": [2.12, 2.16]}, "next_atom_beyond_those_A": 2.75, "Voronoi_volume_A3": 19.3, "Bader_charge_e": 0.61}, "top_over_the_lowest_form_eV": {"r²SCAN": 1.69}}, {"hop": 5, "between_forms": ["H", "D"], "atoms_that_move_A": [["Si", 2.51], ["Ni", 1.01]], "Si_at_the_top": {"height_A": 1.88, "neighbours_A": {"Ni": [2.09, 2.13]}, "next_atom_beyond_those_A": 2.8, "Voronoi_volume_A3": 18.5, "Bader_charge_e": 0.7}, "top_over_its_two_ends_eV": {"r²SCAN": [0.74, 1.24]}, "top_over_the_lowest_form_eV": {"r²SCAN": 1.69}}, {"hop": 6, "between_forms": ["one that isn't listed", "J"], "atoms_that_move_A": [["Si", 1.73], ["Ni", 1.11]], "Si_at_the_top": {"height_A": 1.99, "neighbours_A": {"Ni": [2.18, 2.22, 2.34]}, "next_atom_beyond_those_A": 2.65, "Voronoi_volume_A3": 16.7, "Bader_charge_e": 0.52}, "top_over_the_lowest_form_eV": {"r²SCAN": 1.98}}, {"hop": 7, "between_forms": ["J", "I"], "atoms_that_move_A": [["Si", 1.24]], "Si_at_the_top": {"height_A": 2.21, "neighbours_A": {"Ni": [2.19, 2.21, 2.43, 2.71], "Si": [2.51, 2.58]}, "next_atom_beyond_those_A": 3.01, "Voronoi_volume_A3": 16.3, "Bader_charge_e": 0.52}, "top_over_its_two_ends_eV": {"r²SCAN": [0.04, 0.46]}, "top_over_the_lowest_form_eV": {"r²SCAN": 2.0}}], "lowest_route_along_[001]": {"hops_in_a_repeat": 12, "repeat_A": {"[001]": 5.39, "[1-30]": 0.0}, "highest_hop": 5, "migration_barrier_eV": {"r²SCAN": 1.69, "PBEsol": 1.48, "RPBE": 1.45}}, "lowest_route_along_[1-30]": {"hops_in_a_repeat": 25, "repeat_A": {"[001]": 5.39, "[1-30]": 8.52}, "highest_hop": 7, "migration_barrier_eV": {"r²SCAN": 2.0, "PBEsol": 1.73, "RPBE": 1.6}}}], "result": {"in the perfect crystal": {"migration_barrier_eV": {"r²SCAN": 1.48, "PBEsol": 1.34, "RPBE": 1.29}}, "along [001]": {"migration_barrier_eV": {"r²SCAN": 1.69, "PBEsol": 1.48, "RPBE": 1.45}}, "along [1-30]": {"migration_barrier_eV": {"r²SCAN": 2.0, "PBEsol": 1.73, "RPBE": 1.6}}, "easiest_direction_less_the_perfect_crystal_eV": {"r²SCAN": 0.21, "PBEsol": 0.15, "RPBE": 0.16}, "with_the_segregation_energy_counted": {"about": "That difference plus the segregation energy is the change in the activation energy of the flux that this defect carries, while it's dilute and in equilibrium with the perfect crystal. A strongly bound one soon fills its sites, and then gains less. Another defect may carry more."}, "log10_rates": {"about": "The common logarithm of (kT/h) exp(−E/kT), per second, with that migration barrier as E. The prefactor is assumed, and entropies and correlation are left out, so it may be off by a few powers of ten. It's for a defect that is already there.", "at_100_C": {"easiest direction": {"r²SCAN": -9.9, "PBEsol": -7.1, "RPBE": -6.7, "spread": 3.2}, "perfect crystal": {"r²SCAN": -7.1, "PBEsol": -5.2, "RPBE": -4.5, "spread": 2.6}}, "at_400_C": {"easiest direction": {"r²SCAN": 0.5, "PBEsol": 2.1, "RPBE": 2.3, "spread": 1.8}, "perfect crystal": {"r²SCAN": 2.1, "PBEsol": 3.1, "RPBE": 3.5, "spread": 1.4}}}}, "structures": {"of": "As in place of Si, with one Si vacancy, at the boundary, relaxed in r²SCAN", "cell_A": [[5.3861, 8.5162, 0.0], [-5.3861, 8.5162, 0.0], [0.0, 0.0, 24.5604]], "boundary_at_z_A": 12.28, "symbols": "Ni Ni Ni Ni Ni Ni Ni Ni Ni Ni Si Si Si Si Si Si Si Si Si Si Si Si Si Si Si Si Ni Ni Ni Ni Ni Ni Ni Ni Ni Ni Ni Ni Ni Ni Ni Ni Ni Ni Ni Ni Ni Ni Ni Ni Ni Ni Ni Ni Ni Ni Ni Ni Ni Ni Ni Ni Ni Ni Ni Ni Ni Ni Ni Ni Ni Ni Si Si Si Si Si Si Si Si Si Si Si Si Si Si Si Si Si Si Si Si Si Si Si Si Si Si Si Si Si Si Si Si Si Si Si Si Si Si Si Si Si Si Si Si Si Si Si Si Si Si Si Si Si Si Si Si Si Si Si Si Si Si Si Si Si Si Si Si Si Si Si Si Si Si Si Si Si Si Si Si Si Si Si Si Si Si Si Si Si Si Si Si Si Si As", "lowest_form_A": [[2.83, 5.17, 0.98], [0.07, 2.16, 1.95], [5.24, 6.17, 22.59], [2.83, 0.36, 23.68], [1.24, 7.05, 24.38], [2.83, 13.69, 0.98], [0.07, 10.68, 1.95], [5.24, 14.68, 22.59], [2.83, 8.87, 23.68], [1.24, 15.56, 24.38], [1.49, 0.48, 1.1], [3.96, 0.62, 1.16], [1.39, 1.93, 22.72], [4.0, 2.03, 22.74], [3.91, 4.52, 23.6], [1.41, 4.79, 23.68], [4.14, 7.03, 24.36], [0.13, 2.95, 24.47], [1.49, 9.0, 1.1], [3.96, 9.14, 1.16], [1.39, 10.44, 22.72], [4.0, 10.54, 22.74], [3.91, 13.04, 23.6], [1.41, 13.3, 23.68], [4.14, 15.54, 24.36], [0.13, 11.46, 24.47], [2.79, 8.31, 3.02], [0.1, 5.72, 3.66], [2.78, 3.22, 4.51], [0.12, 0.62, 5.44], [2.79, 6.57, 6.26], [0.1, 4.03, 7.02], [2.79, 1.45, 7.92], [0.04, 7.47, 8.71], [2.87, 4.77, 9.53], [0.16, 2.33, 10.4], [2.78, 8.34, 11.47], [4.11, 1.53, 12.07], [2.62, 3.41, 13.29], [5.31, 6.26, 14.28], [2.51, 0.24, 15.21], [5.3, 2.74, 15.96], [2.6, 5.3, 16.78], [5.28, 7.91, 17.7], [2.62, 1.95, 18.53], [5.3, 4.5, 19.27], [2.57, 7.09, 20.19], [5.34, 1.12, 21.04], [2.61, 3.7, 21.83], [2.79, 16.83, 3.03], [0.1, 14.23, 3.65], [2.8, 11.72, 4.49], [0.12, 9.15, 5.42], [2.79, 15.07, 6.27], [0.12, 12.52, 6.97], [2.85, 9.97, 7.94], [0.08, 15.9, 8.77], [2.79, 13.34, 9.57], [0.18, 10.88, 10.3], [2.64, 16.66, 11.37], [5.0, 9.6, 12.58], [2.54, 11.85, 13.31], [5.28, 14.88, 14.18], [2.6, 8.7, 15.32], [5.28, 11.35, 15.96], [2.6, 13.84, 16.8], [5.24, 16.39, 17.66], [2.62, 10.48, 18.54], [5.3, 13.02, 19.29], [2.57, 15.6, 20.21], [5.34, 9.64, 21.06], [2.61, 12.22, 21.84], [1.44, 6.65, 2.04], [4.1, 6.66, 2.14], [4.1, 3.99, 2.64], [1.47, 4.0, 2.65], [1.42, 1.5, 3.69], [4.14, 1.51, 3.71], [1.42, 7.42, 4.59], [4.16, 7.43, 4.62], [1.45, 4.89, 5.37], [4.13, 4.88, 5.33], [4.12, 2.32, 6.21], [1.46, 2.34, 6.22], [4.14, 8.26, 7.12], [1.46, 8.28, 7.13], [4.15, 5.68, 7.91], [1.44, 5.74, 8.02], [1.44, 3.19, 8.72], [4.19, 3.15, 8.68], [1.43, 0.57, 9.59], [4.14, 0.63, 9.76], [3.93, 6.6, 10.46], [4.05, 3.8, 11.37], [1.73, 1.71, 11.91], [5.34, 5.59, 12.19], [3.87, 7.88, 13.47], [1.42, 7.94, 13.42], [3.94, 1.87, 14.31], [1.14, 1.89, 14.28], [1.28, 4.52, 14.91], [3.93, 4.48, 14.96], [3.97, 7.0, 15.98], [1.22, 6.99, 15.96], [3.92, 1.07, 16.83], [1.22, 1.11, 16.86], [3.94, 3.63, 17.6], [1.26, 3.64, 17.61], [1.26, 6.2, 18.47], [3.92, 6.2, 18.49], [1.26, 0.25, 19.38], [3.95, 0.24, 19.38], [1.26, 2.83, 20.19], [3.98, 2.82, 20.19], [3.94, 5.37, 20.96], [1.25, 5.36, 20.99], [3.96, 7.94, 21.87], [1.3, 7.91, 22.08], [1.44, 15.17, 2.03], [4.1, 15.17, 2.14], [4.11, 12.51, 2.63], [1.48, 12.51, 2.64], [1.43, 10.02, 3.68], [4.15, 10.01, 3.72], [1.42, 15.92, 4.59], [4.16, 15.95, 4.63], [1.46, 13.39, 5.31], [4.14, 13.39, 5.34], [4.14, 10.85, 6.22], [1.5, 10.83, 6.21], [4.12, 16.81, 7.08], [1.45, 16.77, 7.11], [4.17, 14.22, 7.95], [1.42, 14.2, 7.92], [1.48, 11.66, 8.69], [4.18, 11.68, 8.78], [1.5, 9.02, 9.66], [4.15, 9.11, 9.79], [4.06, 15.15, 10.35], [1.42, 15.02, 10.46], [1.52, 12.5, 11.33], [3.98, 12.15, 11.5], [1.2, 10.0, 12.08], [6.97, 12.62, 11.25], [3.84, 16.58, 13.36], [1.25, 16.47, 13.33], [3.92, 10.39, 14.36], [1.29, 10.34, 14.42], [1.27, 13.0, 14.97], [3.89, 13.04, 14.93], [3.91, 15.54, 15.9], [1.23, 15.54, 15.98], [3.98, 9.63, 16.86], [1.23, 9.57, 16.92], [3.94, 12.18, 17.62], [1.26, 12.15, 17.6], [1.27, 14.73, 18.49], [3.91, 14.71, 18.5], [1.24, 8.76, 19.36], [3.96, 8.77, 19.39], [1.26, 11.35, 20.19], [3.98, 11.34, 20.2], [3.94, 13.88, 20.97], [1.24, 13.87, 20.99], [3.97, 16.46, 21.88], [1.31, 16.43, 22.08], [-0.1, 5.55, 12.04]], "top_of_the_easiest_route_A": [[2.83, 5.17, 0.98], [0.07, 2.16, 1.95], [5.24, 6.17, 22.59], [2.83, 0.36, 23.68], [1.24, 7.05, 24.38], [2.83, 13.69, 0.98], [0.07, 10.68, 1.95], [5.24, 14.68, 22.59], [2.83, 8.87, 23.68], [1.24, 15.56, 24.38], [1.49, 0.48, 1.1], [3.96, 0.62, 1.16], [1.39, 1.93, 22.72], [4.0, 2.03, 22.74], [3.91, 4.52, 23.6], [1.41, 4.79, 23.68], [4.14, 7.03, 24.36], [0.13, 2.95, 24.47], [1.49, 9.0, 1.1], [3.96, 9.14, 1.16], [1.39, 10.44, 22.72], [4.0, 10.54, 22.74], [3.91, 13.04, 23.6], [1.41, 13.3, 23.68], [4.14, 15.54, 24.36], [0.13, 11.46, 24.47], [2.78, 8.3, 3.01], [0.09, 5.72, 3.64], [2.78, 3.21, 4.51], [0.1, 0.62, 5.42], [2.77, 6.56, 6.26], [0.06, 4.01, 6.96], [2.83, 1.41, 7.89], [0.05, 7.43, 8.73], [2.79, 4.68, 9.45], [0.18, 2.41, 10.33], [2.58, 8.36, 11.5], [4.1, 1.53, 12.1], [2.61, 3.37, 13.3], [5.33, 6.34, 14.2], [2.61, 0.22, 15.28], [5.31, 2.79, 15.96], [2.62, 5.3, 16.79], [5.3, 7.89, 17.7], [2.63, 1.95, 18.55], [5.31, 4.5, 19.28], [2.59, 7.09, 20.2], [5.35, 1.13, 21.05], [2.61, 3.7, 21.84], [2.78, 16.82, 3.03], [0.09, 14.23, 3.65], [2.77, 11.71, 4.48], [0.12, 9.14, 5.42], [2.78, 15.04, 6.26], [0.1, 12.54, 6.98], [2.81, 9.98, 7.94], [0.09, 15.98, 8.72], [2.76, 13.35, 9.59], [0.16, 10.86, 10.31], [2.6, 16.69, 11.39], [4.31, 9.99, 12.17], [2.55, 11.83, 13.34], [5.32, 14.87, 14.23], [2.62, 8.69, 15.31], [5.31, 11.32, 15.95], [2.62, 13.84, 16.8], [5.29, 16.41, 17.71], [2.64, 10.48, 18.55], [5.31, 13.02, 19.28], [2.58, 15.6, 20.21], [5.35, 9.64, 21.05], [2.62, 12.22, 21.84], [1.44, 6.65, 2.03], [4.09, 6.66, 2.14], [4.1, 3.99, 2.64], [1.47, 4.0, 2.64], [1.42, 1.5, 3.68], [4.14, 1.5, 3.72], [1.42, 7.41, 4.58], [4.14, 7.43, 4.63], [1.43, 4.88, 5.33], [4.12, 4.89, 5.34], [4.13, 2.32, 6.2], [1.46, 2.31, 6.2], [4.12, 8.28, 7.12], [1.45, 8.28, 7.13], [4.15, 5.72, 7.95], [1.4, 5.7, 7.93], [1.42, 3.11, 8.61], [4.18, 3.12, 8.68], [1.43, 0.6, 9.6], [4.11, 0.6, 9.79], [2.61, 6.58, 10.4], [4.04, 3.78, 11.35], [1.38, 1.51, 12.05], [5.3, 5.61, 12.1], [3.93, 8.03, 13.38], [1.43, 7.91, 13.45], [3.98, 1.88, 14.32], [1.27, 1.87, 14.39], [1.3, 4.52, 14.93], [3.95, 4.52, 14.92], [4.0, 7.0, 15.96], [1.25, 7.0, 16.0], [3.98, 1.1, 16.87], [1.26, 1.08, 16.9], [3.96, 3.64, 17.61], [1.28, 3.64, 17.61], [1.28, 6.2, 18.48], [3.94, 6.2, 18.49], [1.27, 0.25, 19.39], [3.97, 0.25, 19.4], [1.27, 2.84, 20.19], [3.99, 2.83, 20.2], [3.94, 5.36, 20.97], [1.25, 5.36, 21.0], [3.97, 7.95, 21.88], [1.31, 7.91, 22.08], [1.44, 15.16, 2.03], [4.09, 15.18, 2.14], [4.1, 12.51, 2.63], [1.47, 12.51, 2.63], [1.42, 10.01, 3.68], [4.14, 10.01, 3.71], [1.41, 15.92, 4.59], [4.16, 15.94, 4.63], [1.44, 13.38, 5.32], [4.11, 13.38, 5.3], [4.1, 10.83, 6.2], [1.47, 10.84, 6.21], [4.13, 16.76, 7.08], [1.45, 16.77, 7.08], [4.15, 14.2, 7.95], [1.39, 14.23, 7.95], [1.45, 11.69, 8.7], [4.15, 11.7, 8.74], [1.44, 9.06, 9.62], [4.12, 9.11, 9.85], [4.02, 15.15, 10.4], [1.34, 15.07, 10.45], [1.49, 12.48, 11.36], [3.92, 12.22, 11.47], [1.16, 10.04, 12.13], [5.09, 14.12, 12.18], [3.92, 16.57, 13.36], [1.45, 16.4, 13.41], [3.96, 10.38, 14.35], [1.3, 10.34, 14.46], [1.29, 13.04, 14.93], [3.92, 13.03, 14.94], [3.98, 15.54, 15.97], [1.26, 15.53, 15.98], [3.99, 9.61, 16.87], [1.26, 9.59, 16.92], [3.96, 12.17, 17.61], [1.28, 12.16, 17.61], [1.28, 14.72, 18.49], [3.93, 14.72, 18.5], [1.27, 8.77, 19.39], [3.97, 8.77, 19.39], [1.27, 11.35, 20.2], [3.99, 11.34, 20.2], [3.95, 13.88, 20.97], [1.25, 13.87, 21.0], [3.97, 16.46, 21.88], [1.31, 16.42, 22.08], [1.49, 4.2, 11.38]]}, "run_times": ["search for forms and paths on the learned potential PET-MAD, 2 runs (167 atoms): 117 to 8,063 s each on 16 vCPUs (AMD EPYC, Intel Xeon).", "r²SCAN relaxations of forms, paths and saddles in the DFT code, 33 runs (167 atoms): 13 to 213 s each on one H100.", "force constants on the learned potential PET-MAD, from which DFT's optimiser starts, 27 runs (167 atoms): 50 to 367 s each on 8 vCPUs (AMD EPYC, AMD EPYC 9755, Intel Xeon).", "search for forms and paths on the learned potential PET-MAD, 19 runs (95 to 167 atoms): 3 to 740 s each on 8 vCPUs (AMD EPYC, AMD EPYC 9755, Intel Xeon).", "r²SCAN single point, with a search for lower electronic states, in the DFT code, 17 runs (167 atoms): 34 to 56 s each on one H100.", "PBEsol stresses of the perfect crystal, for its lattice, in the DFT code (3 atoms): 6 s on 16 vCPUs (AMD EPYC).", "PBEsol single point, with a search for lower electronic states, in the DFT code, 6 runs (167 atoms): 20 to 38 s each on one H100.", "RPBE stresses of the perfect crystal, for its lattice, in the DFT code (3 atoms): 6 s on 16 vCPUs (AMD EPYC).", "RPBE single point, with a search for lower electronic states, in the DFT code, 6 runs (167 atoms): 20 to 24 s each on one H100.", "r²SCAN single point, with a search for lower electronic states, in the DFT code (168 atoms): 42 s on one H200.", "PBEsol single point, with a search for lower electronic states, in the DFT code (168 atoms): 24 s on one H200.", "RPBE single point, with a search for lower electronic states, in the DFT code (168 atoms): 18 s on one H200.", "r²SCAN relaxations of forms, paths and saddles in the DFT code, 3 runs (95 atoms): 213 to 532 s each on 8 vCPUs (AMD EPYC 9755, Intel Xeon Platinum 8488C).", "r²SCAN single point, with a search for lower electronic states, in the DFT code, 5 runs (95 to 96 atoms): 460 to 917 s each on 8 vCPUs (AMD EPYC, AMD EPYC 9755, Intel Xeon).", "PBEsol single point, with a search for lower electronic states, in the DFT code, 3 runs (95 to 96 atoms): 212 to 462 s each on 8 vCPUs (AMD EPYC, Intel Xeon).", "RPBE single point, with a search for lower electronic states, in the DFT code, 3 runs (95 to 96 atoms): 197 to 246 s each on 8 vCPUs (AMD EPYC, AMD EPYC 9755)."]}